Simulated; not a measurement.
{"property": "local vibrational modes of a defect", "host": "3C-SiC", "formula": "SiC", "defect": "an interstitial Si", "symbol": "Si_i", "charge": "+4", "space_group_of_the_host": "F-43m", "series": ["Local modes of an interstitial atom in 3C-SiC", "Local modes of Si_i in 3C-SiC, by charge", "Local modes of Si_i(+4) across hosts"], "method": "Every value is calculated by DFT, and not measured, in the plane-wave PAW program VASP 6.6.1, and is in the meta-GGA r²SCAN unless it's under another method's name. The cell has 90 sites, on the lattice of r²SCAN in our DFT code, with one mean-value k-point, a cutoff of 500 eV and the PAW files C_GW_new and Si. Its charge has a uniform background, and its forces no correction for that. Each run began with a rough one in PBEsol, from neutral atoms, whose mismatch in charge can set off a BRMIX warning there. The form and spin that it starts from were the lowest at this charge in HSE06, in a search of many sites, shapes and spins in our DFT code, in which this charge is stable for some Fermi levels. That leaves out states whose carrier spreads into the host's bands. Such a search misses a lower form in about 4% of cases. r²SCAN relaxed that start, and moved the light atom (Si#1) by ±0.02 Å along three axes. The other force constants began as the perfect supercell's in r²SCAN, with guessed springs for new bonds. Those that a local mode needs were then calculated, by further moves along it, until at least 95% of it lay along calculated moves. That analysis is by our own code. To compare methods, the screened hybrid HSE06 and the GGAs PBEsol and RPBE were each set to relax the defect in that cell, and to move one light atom there along its stiffest axis. All keep that one lattice. Each method's own would change its values. There is no dispersion term, spin–orbit coupling, temperature or zero-point expansion of the lattice.", "lab_check": "For modes of heavier atoms, r²SCAN passed a check against 45 measured lines in semiconductors, with none in an oxide. It found no mode for one. Its harmonic values of the rest were 2.0% off on average and 9% at worst, and its changes between defects in one host were 8% off, with the right sign in 269 of the 270 that were over 3%. HSE06 was about 2% off, and PBEsol and RPBE 3 to 4% too low. Over both H and heavier atoms, 45 isotope shifts were 4.6% off. Most of the measured lines were read in abstracts, reviews and tables, and no mode in a gap of the host's bands was among them.", "known_error": "In 95 defects in oxides, nitrides and other crystals with wide gaps, a cell of about twice this size changed local modes by 0.5% on average and 2.6% at most, but for one that relaxed otherwise. A 2×2×2 k-mesh changed those of about 120 defects by 0.2% on average and 3% at most. Harder PAW files at 950 eV changed 115 defects' modes by 0.5% on average and 7% at most. Moving every atom changed three defects' by at most 0.2%. A mode near a band's edge can count as local in one cell and not in another, and one can be missed if it's weakly localised, above all in a gap, or if it lies mostly on a displaced neighbour. Under 1,000 cm⁻¹ HSE06's values, which come from its forces, are now and then rough. ", "definitions": "A local mode here lies outside the perfect crystal's phonon bands (over 1% above their top, or in a gap and 2.5% clear of them), and has at least 30% of its kinetic energy on the light atoms and their neighbours. The defect's other atoms may have modes of their own, which are given apart, and only where they were calculated and lie over 2% above the bands. The point group is that of the atoms within about 3 Å of the defect, to 0.05 Å. Modes that it makes degenerate are given as one, at their mean, since the cell's shape and its k-points can split them, and can lower the point group too. Wavenumbers are harmonic unless they're called anharmonic, and are for each element's commonest isotope. Whether a mode shows in infrared absorption or Raman scattering isn't calculated. A light atom's force constants and own wavenumbers are with every other atom held, along its three principal axes, and aren't lines of a spectrum. Its quartiles are those of the wavenumbers among which its kinetic energy along that axis is shared once all atoms move. Inside the host's bands these are rough, since they rest mostly on the perfect crystal's force constants, and are no sharp lines. A small v is a vacancy.", "structure_in_r²SCAN": {"shape": "One Si lies between the sites, with 4 C at 1.83 Å and 6 Si at 2.39 Å.", "point_group": "Td", "atoms_Å": {"Si#1": "0.000 0.000 0.000", "C#2": "-1.054 -1.055 -1.054", "C#3": "-1.055 1.054 1.054", "C#4": "1.055 1.055 -1.056", "C#5": "1.055 -1.056 1.054", "Si#6": "-0.001 2.387 -0.003", "Si#7": "2.387 0.000 0.000", "Si#8": "-2.387 -0.001 -0.002", "Si#9": "0.000 -2.387 -0.001", "Si#10": "0.000 -0.002 2.388", "Si#11": "-0.001 -0.001 -2.389"}, "largest_force_left_eV/Å": 0.008}, "electrons_in_r²SCAN": {"net_spin_μB": 0, "least_gap_within_one_spin_at_the_k_point_eV": 2.54, "energies_of_other_net_spins_above_it_unrelaxed_eV": {"2 μB": 2.54}}, "top_of_the_host's_phonon_bands_in_r²SCAN": "965 cm⁻¹, from the force constants of a perfect cell of 216 sites. Those lack the long-range field of the longest longitudinal optical waves, which may lie higher, or in a gap. Without that field a gap among the optical bands can also close, and a mode in it then isn't listed.", "local_modes": "In r²SCAN none was found about Si#1, whose motion is shared among the host's own modes, or only weakly localised.", "light_atoms_in_r²SCAN": [{"atom": "Si#1", "neighbours_Å": {"C#2": 1.826, "C#3": 1.826, "C#4": 1.827, "C#5": 1.827, "Si#9": 2.387, "Si#8": 2.387, "Si#7": 2.387, "Si#6": 2.387, "Si#10": 2.388, "Si#11": 2.389}, "principal_axes": [{"axis": "-0.63 -0.61 -0.47", "force_constant_eV/Å²": 32.4, "own_wavenumber_cm⁻¹": 561, "quartiles_cm⁻¹": [310, 470, 610]}, {"axis": "-0.76 0.59 0.26", "force_constant_eV/Å²": 32.3, "own_wavenumber_cm⁻¹": 561, "quartiles_cm⁻¹": [310, 470, 600]}, {"axis": "-0.12 -0.52 0.84", "force_constant_eV/Å²": 32.2, "own_wavenumber_cm⁻¹": 559, "quartiles_cm⁻¹": [320, 450, 610]}]}], "own_wavenumber_of_Si#1_along_its_stiffest_axis": {"by_method_cm⁻¹": {"r²SCAN": 561, "HSE06": 564, "PBEsol": 552, "RPBE": 553}, "methods'_range_as_%_of_their_mean": 2.2}, "bonds_by_method_Å": {"mean from Si#1 to C#2, C#3, C#4 and C#5": {"r²SCAN": 1.827, "HSE06": 1.825, "PBEsol": 1.831, "RPBE": 1.833}}, "host_crystal": {"primitive_cell_Å": ["2.1783 -2.1783 0.0000", "-2.1783 0.0000 -2.1783", "2.1783 2.1783 0.0000"], "supercell_matrices": {"90 sites": [[1, 2, 4], [-1, 3, 1], [-4, -3, -2]]}}, "run_times": ["r²SCAN relaxation, force constants and local modes, in VASP, in the small cell (91 atoms): 4,846 s on 16 vCPUs (AMD EPYC).", "HSE06 relaxation and displacements, in VASP, in the small cell (91 atoms): 547 s on 16 vCPUs (AMD EPYC).", "PBEsol relaxation and displacements, in VASP, in the small cell (91 atoms): 144 s on 16 vCPUs (AMD EPYC).", "RPBE relaxation and displacements, in VASP, in the small cell (91 atoms): 157 s on 16 vCPUs (AMD EPYC).", "r²SCAN single point at another spin, in VASP, in the small cell (91 atoms): 97 s on 16 vCPUs (Intel Xeon)."]}